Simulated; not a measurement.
{"material": "I4/mcm Zr₂Ni(101) on P3₁21 Te(10-10)", "family": "metals on semiconductors and insulators", "design": {"substrate": "Te", "film": "Zr2Ni", "fit": 1}, "method": "One abrupt interface between two stoichiometric slabs in vacuum, at 0 K, with the film strained to the substrate. Indices are on the axes of each space group's standard setting. Each crystal was relaxed beforehand in r²SCAN+rVV10 in VASP. The learned potential PET-MAD ranked its faces and endings, and with D3 chose the arrangement, and but for magnetic metals and some other magnets set the film's thinning and inner displacements and each slab's far face, which DFT holds as they are. r²SCAN+rVV10 in our DFT code (PAW, 480 eV, dipole correction) relaxed up to 6 Å on each side of the interface, and the same atoms of each slab alone, for up to three pairs of endings. The values are those of the pair with the highest work of separation less the cost of its two cuts, which is the potential's less what the bare slabs gain in DFT. Band edges are those of the unstrained bulk crystals in HSE06, plus any spin–orbit shift from r²SCAN in VASP, lined up by the atoms' potentials in each slab's middle, and followed to the interface along any field there.", "check_against_measurements": {"summary": "The barriers were compared with published measurements on 249 pairs, whatever face was measured and with a pair's two barriers related by its measured gap, and were 0.45 eV off for electrons and 0.53 for holes (root mean square), with the largest misses on wide gaps. Their differences between two substrates under one metal beat predicting none, though for electrons only narrowly without the gaps of over 5 eV, but those between two metals on one substrate didn't: they were 0.44 eV off against 0.38, though 70% of those measured at 0.2 eV or more had the right sign. The works were compared with those of 62 pairs, mostly from liquid drops on ceramics or glass and then raised by 28% (the median by which the solid metals' calculated surface energies exceed their liquids' measured surface tensions), and were 0.76 J/m² too high on average, most of all on nitrides, SiC and diamond, and their differences were worse than predicting none (1.04 against 0.54 J/m²). The dipole is unchecked. Where two metals' barriers were calculated to differ by 0.65 eV or more, the measured difference was typically a third of that, so a ranking of metals is the calculation's, and may not hold in real contacts. The 25 electron barriers that were calculated at 0.6 eV or less, with 1.5 eV or more for holes, were 0.5 eV too low on average. About a fifth of the library was added after this comparison: most of its magnets, ordered alloys and semimetals, every crystal of over 24 atoms, and those with Pr, Nd or a noble gas. Eleven electron barriers with those metals, seven of them Cr's, were then 0.77 eV off, or 0.43 without Cr on BN, which was 2.2 eV too low. Three more were stopped unfinished.", "properties": {"electron barrier": {"bar": "missed, with an error in a change of substrate of 0.63 eV, against a bar of 0.40 and 1.31 for predicting no change", "least_change_taken_as_resolved": "0.65 eV"}, "hole barrier": {"bar": "missed, with an error in a change of substrate of 0.80 eV, against a bar of 0.40 and 1.71 for predicting no change", "least_change_taken_as_resolved": "0.8 eV"}}, "failed": {"a barrier's change between two metals on one substrate": "an error of 0.44 eV, against a bar of 0.40 and 0.38 for predicting no change", "work of separation": "an error in a change of 1.04 J/m², against a bar of 0.45 and 0.54 for predicting no change"}}, "known_limit": "Against measurements of liquid metals on crystals with a gap, this method's works of separation did worse than predicting no change. They are those of ideal, clean faces, and can be many times the measured ones, above all on diamond, SiC and nitrides.", "warnings": ["Nothing tests how far the two crystals would react in time, or whether this interface could be grown. Other faces, endings or oxygen contents can give very different values."], "caution": "Some of these results are doubtful; see the notes after them.", "substrate": {"formula": "Te", "space_group": "P3_121", "lattice_lengths_A": [4.467, 4.467, 5.95], "face": "(10-10)", "cells_in_the_ending": 1, "outer_planes_before_relaxing": "Te, Te at 1.0 Å, Te at 2.1 Å", "hse06_gap_eV": 0.41, "r2scan_rvv10_gap_without_spin_orbit_coupling_eV": 0.34, "spin_orbit_coupling_included": true, "bare_ionisation_energy_eV": 4.7, "bare_electron_affinity_eV": 4.29}, "film": {"formula": "Zr2Ni", "space_group": "I4/mcm", "lattice_lengths_A": [6.451, 6.451, 5.235], "face": "(101)", "cells_in_the_ending": 1, "outer_planes_before_relaxing": "Zr, Ni at 0.3 Å, Zr at 0.7 Å, Zr at 2.0 Å", "on_the_relaxed_bare_face": "each element's outermost atom lies at a depth of 0.0 Å for Zr and 0.3 Å for Ni", "note": "The lattice lengths are the unstrained crystal's, and the bare levels the strained film's.", "bare_work_function_eV": 3.67}, "fit": "5 cells of Zr₂Ni(101) on 5 of Te(10-10), with [1-3-1] along [2-423], in 132.9 Å² and 180 atoms; the film is strained by +3.9% and −4.5% in the plane and +1.0% along its normal", "values": {"electron_barrier_eV": 0.23, "hole_barrier_eV": 0.18, "work_of_separation_J_per_m2": 3.21, "shortest_distance_across_A": 2.46, "interface_dipole_eV": -0.86}, "standard_errors": {}, "definitions": {"electron_barrier_eV": "The substrate's conduction edge less the Fermi level.", "hole_barrier_eV": "The Fermi level less the substrate's valence edge.", "work_of_separation_J_per_m2": "The energy to part the interface into two relaxed slabs, with the film still strained.", "shortest_distance_across_A": "The shortest distance between an atom of the substrate and one of the film.", "interface_dipole_eV": "How far joining raises the film's levels against the substrate's, from where a common vacuum level puts them."}, "search": ["the learned potential PET-MAD, with D3's dispersion, relaxed 32 placings, and has a work of separation of 3.44 J/m² for this one", "Te ends, before relaxing and in one cell of its face, in Te, Te at 1.0 Å, Te at 2.1 Å", "Zr₂Ni ends, before relaxing and in one cell of its face, in Zr, Ni at 0.3 Å, Zr at 0.7 Å, Zr at 2.0 Å"], "other_endings": [], "bonding": "shortest distance across 2.46 Å (Ni–Te, the film's atom first); contacts within 1.17 times their covalent radii and 0.7 Å of both atoms' shortest: Ni–Te 6.8 per nm² at 2.46–2.69 Å, Zr–Te 30.1 per nm² at 2.74–3.36 Å", "structure": {"cell_A": [[-8.933, 5.95, 0.0], [-4.467, -11.901, 0.0], [0.0, 0.0, 48.0]], "symbols": "Te Te Te Te Te Te Te Te Te Te Te Te Te Te Te Te Te Te Te Te Te Te Te Te Te Te Te Te Te Te Te Te Te Te Te Te Te Te Te Te Te Te Te Te Te Te Te Te Te Te Te Te Te Te Te Te Te Te Te Te Te Te Te Te Te Te Te Te Te Te Te Te Te Te Te Te Te Te Te Te Te Te Te Te Te Te Te Te Te Te Zr Ni Zr Zr Ni Zr Zr Ni Zr Zr Ni Zr Zr Ni Zr Zr Ni Zr Zr Ni Zr Zr Ni Zr Zr Ni Zr Zr Ni Zr Zr Ni Zr Zr Ni Zr Zr Ni Zr Zr Ni Zr Zr Ni Zr Zr Ni Zr Zr Ni Zr Zr Ni Zr Zr Ni Zr Zr Ni Zr Zr Ni Zr Zr Ni Zr Zr Ni Zr Zr Ni Zr Zr Ni Zr Zr Ni Zr Zr Ni Zr Zr Ni Zr Zr Ni Zr Zr Ni Zr", "substrate_atoms": 90, "positions_from_the_learned_potential_A": [[-6.18, -6.06, 6.92], [-7.86, -4.05, 7.83], [-6.12, -2.07, 8.95], [-8.36, -5.96, 10.84], [-5.65, -3.97, 11.85], [-8.34, -1.98, 12.88], [-6.11, -5.95, 14.7], [-7.88, -3.97, 15.72], [-6.11, -1.98, 16.75], [-8.34, -5.95, 18.56], [-5.65, -3.97, 19.59], [-8.34, -1.98, 20.62], [-6.11, -5.95, 22.43], [-7.88, -3.97, 23.46], [-6.24, -1.94, 24.5], [-8.17, -5.57, 28.25], [-5.19, -4.41, 28.31], [-8.81, -1.76, 28.43], [-6.18, -0.11, 6.92], [-7.86, 1.9, 7.83], [-6.12, 3.88, 8.95], [-8.36, -0.01, 10.84], [-5.65, 1.98, 11.85], [-8.34, 3.97, 12.88], [-6.11, 0.0, 14.7], [-7.88, 1.98, 15.72], [-6.11, 3.97, 16.75], [-8.34, 0.0, 18.56], [-5.65, 1.98, 19.59], [-8.34, 3.97, 20.62], [-6.11, 0.0, 22.43], [-7.88, 1.98, 23.46], [-6.22, 4.0, 24.49], [-10.04, 0.93, 26.35], [-7.02, 1.36, 27.34], [-8.16, 3.96, 29.41], [-10.65, -0.11, 6.92], [-3.4, -4.05, 7.83], [-1.65, -2.07, 8.95], [-3.89, -5.96, 10.84], [-10.12, 1.98, 11.85], [-3.87, -1.98, 12.88], [-10.57, 0.0, 14.7], [-3.42, -3.97, 15.72], [-1.64, -1.98, 16.75], [-3.87, -5.95, 18.56], [-10.12, 1.98, 19.59], [-3.87, -1.98, 20.62], [-10.57, 0.0, 22.43], [-3.42, -3.97, 23.46], [-1.63, -2.06, 24.43], [-3.57, -6.57, 26.27], [-2.48, -2.55, 28.36], [-5.57, -1.04, 29.43], [-1.72, -0.11, 6.92], [-3.4, 1.9, 7.83], [-6.12, -8.02, 8.95], [-3.89, -0.01, 10.84], [-5.65, -9.92, 11.85], [-8.34, -7.93, 12.88], [-1.64, 0.0, 14.7], [-3.42, 1.98, 15.72], [-6.11, -7.93, 16.75], [-3.87, 0.0, 18.56], [-5.65, -9.92, 19.59], [-8.34, -7.93, 20.62], [-1.64, -0.0, 22.43], [-3.42, 1.98, 23.46], [-6.21, -7.89, 24.51], [-3.51, 0.5, 26.84], [-6.42, -9.1, 29.27], [-5.09, 3.34, 28.18], [-10.65, -6.06, 6.92], [-12.33, -4.05, 7.83], [-10.58, -2.07, 8.95], [-12.83, -5.96, 10.84], [-10.12, -3.97, 11.85], [-3.87, -7.93, 12.88], [-10.57, -5.95, 14.7], [-12.35, -3.97, 15.72], [-10.57, -1.98, 16.75], [-12.81, -5.95, 18.56], [-10.12, -3.97, 19.59], [-3.87, -7.93, 20.62], [-10.57, -5.95, 22.43], [-12.35, -3.97, 23.46], [-10.65, -1.97, 24.62], [-0.82, 0.18, 27.39], [-11.64, -4.04, 28.63], [-2.69, -5.95, 29.66], [-2.17, 1.03, 41.08], [-5.03, -5.17, 40.76], [-6.35, -7.49, 40.48], [-4.49, -9.45, 39.17], [-1.27, 0.14, 38.83], [-4.11, -6.19, 38.54], [-6.34, -7.51, 37.11], [-5.58, -10.22, 36.76], [-12.22, -3.04, 36.38], [-4.11, -6.26, 35.18], [-5.43, -8.63, 34.7], [-4.65, -11.39, 34.35], [-12.28, -3.09, 33.13], [-5.21, -7.04, 32.65], [-6.52, -9.43, 32.26], [-4.62, -11.33, 30.59], [-4.97, -5.44, 30.64], [-4.17, -8.1, 30.4], [-5.74, -2.54, 41.08], [-8.6, -8.74, 40.76], [-5.46, 0.84, 40.48], [-3.59, -1.12, 39.17], [-4.85, -3.43, 38.83], [-3.22, 2.14, 38.54], [-5.45, 0.82, 37.11], [-4.69, -1.89, 36.76], [-2.39, -0.66, 36.38], [-3.22, 2.04, 35.06], [-4.47, -0.27, 34.65], [-3.7, -2.95, 34.35], [-2.4, -0.68, 32.74], [-4.37, 1.32, 32.49], [-5.63, -0.97, 32.33], [-3.75, -3.07, 30.86], [-8.6, -8.98, 30.54], [-3.09, 0.16, 29.71], [-9.31, -6.11, 41.08], [-7.71, -0.41, 40.76], [-9.03, -2.73, 40.48], [-7.17, -4.69, 39.17], [-8.42, -7.0, 38.83], [-6.79, -1.43, 38.54], [-9.02, -2.75, 37.11], [-8.26, -5.46, 36.76], [-5.97, -4.23, 36.38], [-6.77, -1.47, 35.11], [-8.03, -3.84, 34.74], [-7.26, -6.61, 34.36], [-5.95, -4.28, 32.93], [-7.88, -2.28, 32.65], [-9.08, -4.66, 32.49], [-7.2, -6.62, 30.86], [-7.77, -0.61, 30.61], [-7.14, -3.4, 30.12], [-8.42, 2.22, 41.08], [-11.28, -3.98, 40.76], [-12.6, -6.3, 40.48], [-6.27, 3.64, 39.17], [-7.53, 1.33, 38.83], [-10.36, -5.0, 38.54], [-12.6, -6.32, 37.11], [-7.37, 2.87, 36.76], [-9.54, -7.8, 36.38], [-10.38, -5.09, 35.15], [-7.15, 4.45, 34.69], [-6.38, 1.77, 34.31], [-9.53, -7.85, 32.83], [-11.46, -5.87, 32.7], [-8.25, 3.79, 32.3], [-6.34, 1.73, 30.56], [-11.19, -4.15, 31.07], [-10.32, -6.43, 30.04], [-3.06, -7.3, 41.08], [-1.46, -1.6, 40.76], [-2.78, -3.92, 40.48], [-9.85, 0.07, 39.17], [-11.1, -2.24, 38.83], [-9.47, 3.33, 38.54], [-2.77, -3.94, 37.11], [-10.94, -0.7, 36.76], [-8.65, 0.53, 36.38], [-9.45, 3.27, 35.08], [-10.69, 0.93, 34.73], [-9.92, -1.75, 34.4], [-8.63, 0.56, 32.76], [-1.64, -3.43, 32.66], [-2.91, -5.73, 32.53], [-9.93, -1.92, 31.06], [-1.41, -1.98, 30.66], [-9.26, 1.34, 29.2]], "relaxed_positions_A": [[-6.18, -6.06, 6.92], [-7.86, -4.05, 7.83], [-6.12, -2.07, 8.95], [-8.36, -5.96, 10.84], [-5.65, -3.97, 11.85], [-8.34, -1.98, 12.88], [-6.11, -5.95, 14.7], [-7.88, -3.97, 15.72], [-6.11, -1.98, 16.75], [-8.34, -5.95, 18.56], [-5.65, -3.97, 19.59], [-8.34, -1.98, 20.62], [-6.11, -5.95, 22.43], [-7.88, -3.97, 23.46], [-6.19, -1.95, 24.48], [-8.24, -5.55, 28.22], [-5.3, -4.55, 28.31], [-8.81, -1.71, 28.45], [-6.18, -0.11, 6.92], [-7.86, 1.9, 7.83], [-6.12, 3.88, 8.95], [-8.36, -0.01, 10.84], [-5.65, 1.98, 11.85], [-8.34, 3.97, 12.88], [-6.11, 0.0, 14.7], [-7.88, 1.98, 15.72], [-6.11, 3.97, 16.75], [-8.34, 0.0, 18.56], [-5.65, 1.98, 19.59], [-8.34, 3.97, 20.62], [-6.11, 0.0, 22.43], [-7.88, 1.98, 23.46], [-6.22, 4.01, 24.47], [-10.01, 0.9, 26.32], [-6.97, 1.36, 27.32], [-8.13, 3.95, 29.41], [-10.65, -0.11, 6.92], [-3.4, -4.05, 7.83], [-1.65, -2.07, 8.95], [-3.89, -5.96, 10.84], [-10.12, 1.98, 11.85], [-3.87, -1.98, 12.88], [-10.57, 0.0, 14.7], [-3.42, -3.97, 15.72], [-1.64, -1.98, 16.75], [-3.87, -5.95, 18.56], [-10.12, 1.98, 19.59], [-3.87, -1.98, 20.62], [-10.57, 0.0, 22.43], [-3.42, -3.97, 23.46], [-1.63, -2.04, 24.44], [-3.53, -6.57, 26.22], [-2.47, -2.6, 28.36], [-5.56, -1.07, 29.42], [-1.72, -0.11, 6.92], [-3.4, 1.9, 7.83], [-6.12, -8.02, 8.95], [-3.89, -0.01, 10.84], [-5.65, -9.92, 11.85], [-8.34, -7.93, 12.88], [-1.64, 0.0, 14.7], [-3.42, 1.98, 15.72], [-6.11, -7.93, 16.75], [-3.87, 0.0, 18.56], [-5.65, -9.92, 19.59], [-8.34, -7.93, 20.62], [-1.64, 0.0, 22.43], [-3.42, 1.98, 23.46], [-6.18, -7.9, 24.48], [-3.5, 0.44, 26.86], [-6.39, -9.12, 29.28], [-5.03, 3.33, 28.19], [-10.65, -6.06, 6.92], [-12.33, -4.05, 7.83], [-10.58, -2.07, 8.95], [-12.83, -5.96, 10.84], [-10.12, -3.97, 11.85], [-3.87, -7.93, 12.88], [-10.57, -5.95, 14.7], [-12.35, -3.97, 15.72], [-10.57, -1.98, 16.75], [-12.81, -5.95, 18.56], [-10.12, -3.97, 19.59], [-3.87, -7.93, 20.62], [-10.57, -5.95, 22.43], [-12.35, -3.97, 23.46], [-10.62, -1.96, 24.6], [-0.78, 0.24, 27.35], [-11.65, -3.99, 28.67], [-2.68, -5.92, 29.66], [-2.18, 1.03, 41.08], [-5.04, -5.17, 40.76], [-6.36, -7.49, 40.48], [-4.49, -9.45, 39.17], [-1.28, 0.14, 38.83], [-4.12, -6.19, 38.53], [-6.35, -7.5, 37.11], [-5.59, -10.21, 36.76], [-12.23, -3.04, 36.38], [-4.15, -6.27, 35.17], [-5.45, -8.65, 34.71], [-4.67, -11.42, 34.35], [-12.33, -3.14, 33.15], [-5.23, -7.02, 32.68], [-6.53, -9.39, 32.26], [-4.59, -11.3, 30.62], [-4.95, -5.39, 30.64], [-4.15, -8.09, 30.47], [-5.75, -2.54, 41.08], [-8.61, -8.74, 40.76], [-5.46, 0.84, 40.48], [-3.6, -1.12, 39.17], [-4.85, -3.43, 38.83], [-3.22, 2.14, 38.53], [-5.46, 0.83, 37.11], [-4.7, -1.88, 36.76], [-2.4, -0.66, 36.38], [-3.26, 2.02, 35.05], [-4.48, -0.29, 34.65], [-3.72, -2.97, 34.34], [-2.43, -0.66, 32.76], [-4.38, 1.29, 32.51], [-5.64, -0.95, 32.31], [-3.74, -3.04, 30.87], [-8.58, -8.98, 30.54], [-3.05, 0.11, 29.72], [-9.32, -6.11, 41.08], [-7.72, -0.41, 40.76], [-9.04, -2.73, 40.48], [-7.17, -4.69, 39.17], [-8.43, -7.0, 38.83], [-6.8, -1.43, 38.53], [-9.03, -2.74, 37.11], [-8.27, -5.45, 36.76], [-5.97, -4.23, 36.38], [-6.8, -1.48, 35.09], [-8.05, -3.85, 34.73], [-7.27, -6.66, 34.37], [-5.96, -4.3, 32.94], [-7.87, -2.28, 32.66], [-9.04, -4.68, 32.48], [-7.21, -6.59, 30.8], [-7.74, -0.55, 30.63], [-7.17, -3.4, 30.13], [-8.43, 2.22, 41.08], [-11.29, -3.98, 40.76], [-12.61, -6.3, 40.48], [-6.28, 3.64, 39.17], [-7.53, 1.33, 38.83], [-10.37, -5.0, 38.53], [-12.61, -6.31, 37.11], [-7.38, 2.88, 36.76], [-9.55, -7.8, 36.38], [-10.42, -5.11, 35.14], [-7.15, 4.43, 34.68], [-6.37, 1.76, 34.31], [-9.53, -7.86, 32.84], [-11.47, -5.87, 32.7], [-8.26, 3.83, 32.3], [-6.32, 1.78, 30.59], [-11.11, -4.13, 31.07], [-10.31, -6.45, 30.09], [-3.07, -7.3, 41.08], [-1.46, -1.6, 40.76], [-2.78, -3.92, 40.48], [-9.85, 0.07, 39.17], [-11.11, -2.24, 38.83], [-9.48, 3.33, 38.53], [-2.78, -3.93, 37.11], [-10.95, -0.69, 36.76], [-8.65, 0.53, 36.38], [-9.47, 3.25, 35.07], [-10.71, 0.93, 34.75], [-9.95, -1.79, 34.39], [-8.64, 0.57, 32.83], [-1.64, -3.44, 32.68], [-2.9, -5.73, 32.52], [-9.91, -1.87, 31.1], [-1.4, -1.98, 30.65], [-9.22, 1.33, 29.16]], "largest_force_eV_per_A": 0.036}, "notes_on_the_results": {"warnings": ["The joined cell has rearranged, moving an atom of Te in Te by 2.7 Å, and another search could end elsewhere."]}, "run_times": ["structure search with the learned potential PET-MAD and D3 (180 atoms): 446 s on 16 vCPUs (AMD EPYC).", "r²SCAN+rVV10 potentials and edges of a bulk crystal in our DFT code (3 atoms): 4 s on 16 vCPUs (AMD EPYC).", "HSE06 band edges of a bulk crystal in our DFT code (3 atoms): 7 s on 16 vCPUs (AMD EPYC).", "r²SCAN+rVV10 relaxation of a slab in our DFT code, 3 runs (90 to 180 atoms): 219 to 1,785 s each on 16 vCPUs (Intel Xeon).", "r²SCAN+rVV10 single point of a slab in our DFT code (180 atoms): 364 s on 60 vCPUs (AMD EPYC).", "r²SCAN+rVV10 single point of a slab in our DFT code, 2 runs (90 atoms): 277 to 401 s each on 16 vCPUs (Intel Xeon)."]}